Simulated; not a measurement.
{"formula": "PaUS4", "space_group": "I4_1/amd", "property": "plasma frequency and Fermi velocity", "method": {"name": "r²SCAN", "program": "The DFT code and BoltzTraP2 26.3.1", "known_error": "In our tests on 28 metals, its plasma frequencies missed the measured ones by 13% in the median and were mostly too high, most of all in the magnets Fe and FeSn, at 1.7 and 2.6 times the measured."}, "notes": ["BoltzTraP2 interpolated the bands from 308 irreducible k-points. The sums over the Fermi surface are at 300 K, without spin–orbit coupling, averaged over magnetic domains. The plasma frequency is Drude's, unscreened. All electrons are taken to have one mean free path λ, which isn't calculated. Correlations that make electrons heavier are left out.", "In reality an actinide's 5f bands are much changed by spin–orbit coupling and by correlation, which are left out, so these figures are only a rough guide wherever those bands reach the Fermi level.", "These are the figures of the magnetic order that is given, and can change much with that order.", "The remaining notes are on the crystal's structure and ground state.", "Few compounds of Pa have been made, so a missing competing phase is likelier than usual.", "A partly filled 5f shell has several states in r²SCAN, and a calculation can end in one that is up to 0.1 eV per atom above the lowest, with another gap and another ranking of the magnetic orders.", "The ground state's moments on protactinium and uranium are the spins alone, without the orbital moments that spin–orbit coupling brings. The real moments on protactinium and uranium, and their order, may be quite different, or they may vanish.", "r²SCAN puts the filled 5f levels of protactinium and uranium too high and the empty ones too low, which can close a gap, and then makes its magnetic order unreliable.", "r²SCAN can give a metal moments that are too large, or that the real one lacks, and can choose the wrong order."], "values": {"plasma_frequency_eV": 0.62, "rms_fermi_velocity_1e5_m_per_s": 0.8, "resistivity_times_mean_free_path_1e-16_ohm_m2": 112, "lowest_plasma_frequency_eV": 0.42, "highest_plasma_frequency_eV": 0.7, "resistivity_times_mean_free_path_along_best_axis_1e-16_ohm_m2": 89.2, "resistivity_times_mean_free_path_along_worst_axis_1e-16_ohm_m2": 234, "spin_polarisation_of_current_percent": 100}, "structure": {"origin_choice": 2, "cell": {"a": 6.538, "c": 13.036}, "sites": [["Pa", "4a", 0, 0.75, 0.125], ["U", "4b", 0, 0.25, 0.375], ["S", "16f", 0.2425, 0, 0]], "relaxed_in": "r²SCAN", "starting_structure": "a guess, made by putting other elements into another crystal's structure, and relaxing or resizing it with learned potentials"}, "ground_state": {"method": "r²SCAN", "program": "dft", "energy_above_hull_meV_per_atom": 0, "magnetic_order": "ferromagnetic"}, "notes_on_the_results": {"notes": ["The plasma frequency is 0.70 eV in the ab plane and 0.42 along c, with a root mean square of 0.62.", "The resistivity times λ is 89.2 × 10⁻¹⁶ Ω m² in the ab plane and 234 along c, with a harmonic mean of 112.", "The mean plasma frequency is 0.62 eV for the majority spin and 0.00 eV for the minority spin, which add in squares. In these sums the two spins have 0.53 and 0.00 states per eV and atom. With one relaxation time, the current's spin polarisation is 100%, in favour of the majority spin.", "The remaining notes are on the crystal's structure and ground state.", "Spin–orbit coupling takes the ground state's density of states at the Fermi level from 0.57 to 0.70 per eV per atom."]}, "run_times": {"this_property": ["r²SCAN single point with band energies, 5 runs (12 atoms, 320 k-points, spin-polarised): from 26 s (bands at 129 k-points) to 75 s (bands at 320 k-points) on 16 vCPUs, summing to 4.0 min.", "BoltzTraP2, band interpolation and Boltzmann transport, 3 runs (12 atoms): from 5 s (13 bands, 48 irreducible k-points) to 6 s (14 bands, 308 irreducible k-points) on 4 vCPUs (AMD EPYC), summing to 17 s.", "Together these used 66 vCPU-minutes."]}}